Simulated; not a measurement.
{"series": "Adsorption of the compounds MMe3 on bare wurtzite ZnO(10-10)", "what_changes": "the central atom M", "about": "These values are gathered from the members' own records, and the series may have further members that aren't given here. A pair of members is compared in the methods that have both. The methods disagree on it if two put it in opposite orders, each by more than any stated margin, and it's otherwise too close to tell if one is within that margin. Signs are counted likewise. A percentage is null where the mean size is within the margin. Agreement between methods doesn't show that they're right.", "quantities": [{"quantity": "adsorption energy, in eV", "methods_and_checks": ["Plane-wave PAW DFT, with one adsorbate in a periodic slab's cell. A learned potential proposed the poses, r²SCAN+rVV10 relaxed the best, and the other functionals took its lowest structure, which they relaxed again on metals and left as it was elsewhere, so another form may be lower in them. Each value is for the lowest structure found in which the adsorbate stays whole, counted from the clean slab and the free adsorbate, and is negative for binding. A member that reacted in every start, or in effect in its lowest structure, is missing. Reactions weren't searched for and no barrier was calculated, so a member with no remark on a lower product may be only metastable too. Members can also differ in their cell, as each one's coverage shows, and unlike surfaces in their slab's thickness and in how fully they're ended."], "members": [{"member": "AlMe3", "note": "0.7 per nm²; Al bonded to the surface's O at 1.81 Å; counted from the monomer, though its vapour can be largely dimers; the search also met a lower product of a reaction, at -2.85 eV in r²SCAN+rVV10; its class is unchecked against measurements", "r²SCAN+rVV10": -2.49, "rev-vdW-DF2": -2.15, "RPBE-D3": -2.31, "HSE06-D3": -2.57, "ωB97M-V": -2.5}, {"member": "GaMe3", "note": "0.7 per nm²; Ga bonded to the surface's O at 1.94 Å, with 1 Ga–C bond much stretched; its class is unchecked against measurements; its own record has a doubt", "r²SCAN+rVV10": -1.77, "rev-vdW-DF2": -1.48, "RPBE-D3": -1.64, "HSE06-D3": -1.82, "ωB97M-V": -1.75}, {"member": "InMe3", "note": "0.7 per nm²; C bonded to the surface's Zn at 2.04 Å, with 1 In–C bond much stretched; the search also met a lower product of a reaction, at -2.08 eV in r²SCAN+rVV10; its class is unchecked against measurements; its own record has a doubt", "r²SCAN+rVV10": -1.92, "rev-vdW-DF2": -1.64, "RPBE-D3": -1.8, "HSE06-D3": -1.94, "ωB97M-V": -1.85}], "agreement": {"margin": 0.05, "all methods": {"on_each_member's_sign": {"agree": 3, "disagree": 0}, "on_each_pair's_order": {"agree": 3, "disagree": 0}}, "rev-vdW-DF2 against r²SCAN+rVV10": {"on_each_member's_sign": {"agree": 3, "disagree": 0}, "on_each_pair's_order": {"agree": 3, "disagree": 0}, "mean_difference": 0.303, "mean_absolute_difference_as_percent_of_the_mean_size": 14.7, "mean_absolute_difference_in_changes_between_members_as_percent_of_their_mean_size": 8.3}, "RPBE-D3 against r²SCAN+rVV10": {"on_each_member's_sign": {"agree": 3, "disagree": 0}, "on_each_pair's_order": {"agree": 3, "disagree": 0}, "mean_difference": 0.143, "mean_absolute_difference_as_percent_of_the_mean_size": 7.0, "mean_absolute_difference_in_changes_between_members_as_percent_of_their_mean_size": 8.3}, "HSE06-D3 against r²SCAN+rVV10": {"on_each_member's_sign": {"agree": 3, "disagree": 0}, "on_each_pair's_order": {"agree": 3, "disagree": 0}, "mean_difference": -0.05, "mean_absolute_difference_as_percent_of_the_mean_size": 2.4, "mean_absolute_difference_in_changes_between_members_as_percent_of_their_mean_size": 8.3}, "ωB97M-V against r²SCAN+rVV10": {"on_each_member's_sign": {"agree": 3, "disagree": 0}, "on_each_pair's_order": {"agree": 3, "disagree": 0}, "mean_difference": 0.0267, "mean_absolute_difference_as_percent_of_the_mean_size": 1.6, "mean_absolute_difference_in_changes_between_members_as_percent_of_their_mean_size": 11.1}}}]}